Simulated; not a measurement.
{"film": "amorphous In–Zn oxide (In:Zn = 1:2)", "defect": "an oxygen vacancy", "series": "Oxygen vacancies in amorphous In–Zn oxide (In:Zn = 1:2), from site to site", "method": "Plane-wave PAW DFT in our DFT code, at the one k-point (¼, ¼, ¼) and at the film's own fixed lattice. r²SCAN found the structures, with the middle of a smooth cutoff at 330 eV in the searches and then at 540 eV. HSE06, DD-PBE0 and HISS are single points at those structures, at 510 eV. DD-PBE0 has 1/ε∞ = 0.249 of exact exchange, by the film's calculated ε∞, and HISS is a double range-separated hybrid. An even number of electrons was relaxed without spin, and then tested for a lower magnetic state in r²SCAN, but in the hybrids only at saddles with a narrow gap. \"HSE06, relaxed\" is no single point, but has each structure converged again in HSE06. At each charge DFT relaxed starting structures about the site, and for a full shell that stayed there a learned potential proposed more. The lowest form at the site was taken, which needn't be the lowest in the cell. Where hops were searched, it then settled, step by step, into any lower minimum that it reaches with its electrons kept, either over less than 0.2 eV or, if that minimum is no hop away, by a way no higher than its lowest hop. Values are for the settled form unless they say otherwise. A vacancy lies at that O site of the perfect film which is left over when all O are matched to those by the least movement, so it can move while trapped electrons stay on some of the same metals. An ionised one often settles at another site, and its main level then includes that move. Annealing, which wasn't done, would let an ionised one find lower sites and the glass close up further about it, and so raise its levels. A hop moves an O or H by over 1.5 Å to another site, or changes what an H is bonded to. It keeps any trapped electrons at every minimum and saddle on its way, and in r²SCAN has a barrier back of at least 0.15 eV. Its barrier is r²SCAN's highest saddle over the start, with no zero-point energy or correction for images. Where it has several, those within 0.1 eV of that one were tested too, and some lower ones, as where its prefactor is large. Its rate adds the waiting time over any of them that lengthens the wait by a quarter or more in some method. An untested one may still be the slowest. A rate is along that one way, and counts no time in any minimum but the start. A hop's end may fall further. A single hop may be undone, so these aren't the activation energies of diffusion. Climbing-image nudged elastic bands (NEBs) ran towards the likeliest neighbouring minima. A saddle was sought at each hump, and any that converged was relaxed down both sides, until saddles, or NEBs with no hump, joined the two ends, or a few rounds had run. The lowest hops found are given, with each sort of end in turn. Rates are from harmonic transition-state theory with quantum modes and no thermal expansion, times Skodje and Truhlar's tunnelling factor for a parabolic barrier. A prefactor is one saddle's rate divided by exp(−barrier/kT), so it includes the zero-point energy, which the barrier leaves out. Every method's rate has r²SCAN's prefactor, in which any other mode within 15 cm⁻¹ of zero counts as 15. The modes are the whole cell's, at the lower cutoff. Structures and charges are r²SCAN's. In, Ga and Zn count as bonded to O within 2.65, 2.35 and 2.5 Å, and to H within 2.45, 2.2 and 2.25. A bond to O is broken or made if it passes that by 0.15 Å on both sides. Coordinates are in Å from the O, the vacant site, the H or the middle of two H.", "film's_making": "The film is modelled by 7 cubic, periodic and stoichiometric cells of 156 atoms, with no surface and no hydrogen of their own. A learned potential cooled each from a melt, at 10 K/ps from 1,900 to 700 K, at no pressure. 1 more of this film's cells was dropped for beginning to crystallise. r²SCAN relaxed the cells to zero pressure, though a cube keeps a shear stress of about 1 GPa, and aged them: it put a vacancy (neutral, and +2) or a proton at each O, or a hydride beside each metal atom, relaxed, undid that and relaxed again, and kept any form that was over 0.04 eV lower with no O–O or metal–metal bond. A wider search can still find lower ones. A sputtered or ALD film isn't made so, and its structure may differ.", "known_errors": "At 34 sites r²SCAN's search was repeated with twice the effort and another seed. Of their 50 lowest barriers, 37 stayed within 0.05 eV. The rest moved by a median of 24%, and three several-fold, mostly as the defect began in another form. At the full cutoff and with opposite finite differences, 12 hops' r²SCAN prefactors moved by 0.08 of a decade (root mean square; 20%), but the harmonic approximation itself wasn't tested. Converged again in cells eight times as large, in r²SCAN at the lower cutoff, 61 barriers moved by 0.10 eV (root mean square; 12% of their mean), and most where the defect rearranges the film widely. Nine more had saddles whose filled level lay over r²SCAN's conduction edge or within 0.3 eV of it, and at least four of those ionised. Even with their electrons kept at the defect, the nine fell by 25% on average (17% in HSE06 at those structures), and two by over 75%. At the same structures, 31 r²SCAN barriers differed in VASP by 0.05 eV (root mean square; 6%). Against the RPA at the same structures, 36 barriers of defects with H were on average 12% lower in r²SCAN, and 7 to 8% in HSE06 and DD-PBE0, while HISS's scattered by 12%. For 24 of bare vacancies, the root mean square difference was 5% in HSE06 and DD-PBE0, 10% in r²SCAN and 14% in HISS. ", "lab_check": "We found no measured barrier or rate that is known to be this defect's, so these values are unchecked. Models of films' anneals and transistors' drift that were built on like calculations have missed their tests against measurements.", "cell": {"atoms": "In24 Zn48 O84", "side_Å": 12.48, "film's_density_g/cm³": 6.17}, "site": "cell 4, site 141 (InZn3), an O that was chosen at random, apart from its cell's others", "charges": [{"charge": "+2", "start": {"vacant_O_site_in_the_perfect_film": {"its_metals_(and_how_many_O_each_has)": "Zn at 1.93 Å (5 O), Zn at 1.93 Å (5 O), Zn at 1.95 Å (4 O), In at 2.47 Å (5 O)", "Bader_charge_e": -1.29, "electron's_potential_energy_over_the_mean_at_O_eV": 0.15}}, "search": "12 relaxations at neighbouring places, 19 NEBs and 20 saddles, after pooling with another search in this cell", "hops": [{"hop": "the vacancy moves", "saddles_on_the_way": 2, "at_the_highest": "a rearrangement on the way", "film's_change": {"furthest_move": "O by 1.97 Å", "move_over_0.5_Å": "3 O and 1 Zn", "bonds_broken": "2 In–O and 2 Zn–O", "bonds_made": "3 Zn–O"}, "saddle": {"its_unstable_mode_moves_most": "O", "moving_O's_metals": "Zn at 1.91 Å (4 O), Zn at 1.96 Å (4 O), In at 2.22 Å (6 O)", "atoms_within_3.5_Å_of_the_moving_O_xyz": "O 0.00 0.00 0.00; Zn -1.38 -1.19 -0.54; Zn 0.04 1.94 -0.29; In 0.76 -0.37 2.05; Zn 1.78 0.20 -1.84; O 0.40 -2.40 1.41; O 1.94 1.88 -0.90; Zn -2.44 0.11 1.54; O -2.66 -0.09 -1.53; O 2.74 -0.22 1.47; In 1.36 -2.78 -0.39; O -1.18 2.25 -1.82; O -0.05 2.86 1.40; Zn -1.30 0.54 -2.86; O -1.26 -0.49 2.94; O -0.67 -2.90 -1.40; O 2.37 -1.63 -1.79", "imaginary_wavenumber_cm⁻¹": 88}, "end": {"metals_about_the_emptied_site": "InZn3"}, "end_over_the_start_eV": {"r²SCAN": 0.15, "HSE06": 0.14, "DD-PBE0": 0.14, "HISS": 0.14, "HSE06, relaxed": 0.13}, "barrier_eV": {"r²SCAN": 0.49, "HSE06": 0.56, "DD-PBE0": 0.55, "HISS": 0.63, "HSE06, relaxed": 0.55}, "barrier's_range_across_methods": {"eV": 0.14, "percent_of_their_mean": 25}, "zero-point_change_eV": -0.02, "other_saddles_that_slow_it": [{"over_r²SCAN's_highest_eV": {"r²SCAN": -0.01, "HSE06": -0.03, "DD-PBE0": -0.03, "HISS": -0.01}, "imaginary_wavenumber_cm⁻¹": 92, "zero-point_change_eV": -0.03, "prefactor_THz": {"100 °C": 37.0, "250 °C": 35.0, "400 °C": 34.0}}], "rates": {"100 °C": {"prefactor_THz": 31.0, "log10_of_the_rate_per_second": {"r²SCAN": 6.7, "HSE06": 5.9, "DD-PBE0": 5.9, "HISS": 4.8, "HSE06, relaxed": 5.9}, "range_in_decades": 1.9}, "250 °C": {"prefactor_THz": 30.0, "log10_of_the_rate_per_second": {"r²SCAN": 8.5, "HSE06": 8.0, "DD-PBE0": 8.0, "HISS": 7.2, "HSE06, relaxed": 8.0}, "range_in_decades": 1.4}, "400 °C": {"prefactor_THz": 30.0, "log10_of_the_rate_per_second": {"r²SCAN": 9.6, "HSE06": 9.1, "DD-PBE0": 9.2, "HISS": 8.5, "HSE06, relaxed": 9.2}, "range_in_decades": 1.1}}, "notes": ["Its rates count the other saddle given too, while the barrier and the prefactor beside them are those of r²SCAN's highest alone. A height over it is from single points at both saddles, as the search left them, with spin tested only at a narrow gap. Relaxed HSE06 takes HSE06's."]}, {"hop": "the vacancy moves", "saddles_on_the_way": 1, "film's_change": {"furthest_move": "O by 2.11 Å", "move_over_0.5_Å": "4 O, 1 In and 2 Zn", "bonds_broken": "4 In–O and 4 Zn–O", "bonds_made": "3 In–O and 4 Zn–O"}, "saddle": {"its_unstable_mode_moves_most": "O", "moving_O's_metals": "Zn at 1.91 Å (4 O), Zn at 2.04 Å (4 O), In at 2.32 Å (5 O)", "atoms_within_3.5_Å_of_the_moving_O_xyz": "O 0.00 0.00 0.00; Zn -0.74 1.75 0.22; Zn -0.51 -0.18 1.97; In 0.23 -2.28 -0.38; Zn 1.55 0.17 -2.00; Zn 2.24 1.15 0.87; O -0.02 -2.13 1.71; O -2.16 1.06 1.62; O 1.89 -1.66 -1.46; O 2.21 1.70 -0.95; In -1.99 0.70 -2.36; O 2.93 -0.60 1.21; O -1.93 2.36 -1.13; O 0.11 0.74 -3.18", "imaginary_wavenumber_cm⁻¹": 96}, "end": {"metals_about_the_emptied_site": "In3Zn"}, "end_over_the_start_eV": {"r²SCAN": 0.31, "HSE06": 0.2, "DD-PBE0": 0.2, "HISS": 0.04, "HSE06, relaxed": 0.19}, "barrier_eV": {"r²SCAN": 0.82, "HSE06": 0.87, "DD-PBE0": 0.86, "HISS": 0.97, "HSE06, relaxed": 0.87}, "barrier's_range_across_methods": {"eV": 0.15, "percent_of_their_mean": 17}, "zero-point_change_eV": -0.03, "rates": {"100 °C": {"prefactor_THz": 88.0, "log10_of_the_rate_per_second": {"r²SCAN": 2.8, "HSE06": 2.3, "DD-PBE0": 2.3, "HISS": 0.9, "HSE06, relaxed": 2.3}, "range_in_decades": 2.0}, "250 °C": {"prefactor_THz": 82.0, "log10_of_the_rate_per_second": {"r²SCAN": 6.0, "HSE06": 5.6, "DD-PBE0": 5.6, "HISS": 4.6, "HSE06, relaxed": 5.6}, "range_in_decades": 1.4}, "400 °C": {"prefactor_THz": 79.0, "log10_of_the_rate_per_second": {"r²SCAN": 7.7, "HSE06": 7.4, "DD-PBE0": 7.4, "HISS": 6.6, "HSE06, relaxed": 7.4}, "range_in_decades": 1.1}}}, {"hop": "the vacancy moves", "saddles_on_the_way": 2, "film's_change": {"furthest_move": "O by 1.82 Å", "move_over_0.5_Å": "2 O", "bonds_broken": "3 Zn–O", "bonds_made": "3 Zn–O"}, "saddle": {"its_unstable_mode_moves_most": "O", "moving_O's_metals": "Zn at 1.83 Å (3 O), In at 2.00 Å (5 O)", "atoms_within_3.5_Å_of_the_moving_O_xyz": "O 0.00 0.00 0.00; Zn 0.72 1.68 -0.17; In 0.15 -1.48 1.34; O -1.84 -2.12 0.30; Zn -2.42 0.15 1.45; O 0.50 2.00 -2.08; In -1.62 -1.79 -1.71; O 0.21 -1.35 -2.65; O -2.20 0.26 -2.17; O -1.18 -0.77 2.80; Zn -0.25 0.50 -3.11; Zn 2.06 -1.26 -2.03; Zn -2.44 1.85 -1.03; O 0.71 3.25 0.91", "imaginary_wavenumber_cm⁻¹": 131}, "end": {"metals_about_the_emptied_site": "InZn3"}, "end_over_the_start_eV": {"r²SCAN": 0.68, "HSE06": 0.74, "DD-PBE0": 0.74, "HISS": 0.81, "HSE06, relaxed": 0.74}, "barrier_eV": {"r²SCAN": 0.88, "HSE06": 0.93, "DD-PBE0": 0.93, "HISS": 1.03, "HSE06, relaxed": 0.94}, "barrier's_range_across_methods": {"eV": 0.15, "percent_of_their_mean": 16}, "zero-point_change_eV": -0.03, "rates": {"100 °C": {"prefactor_THz": 98.0, "log10_of_the_rate_per_second": {"r²SCAN": 2.2, "HSE06": 1.4, "DD-PBE0": 1.4, "HISS": 0.1, "HSE06, relaxed": 1.3}, "range_in_decades": 2.0}, "250 °C": {"prefactor_THz": 94.0, "log10_of_the_rate_per_second": {"r²SCAN": 5.5, "HSE06": 5.0, "DD-PBE0": 5.0, "HISS": 4.1, "HSE06, relaxed": 4.9}, "range_in_decades": 1.5}, "400 °C": {"prefactor_THz": 93.0, "log10_of_the_rate_per_second": {"r²SCAN": 7.4, "HSE06": 7.0, "DD-PBE0": 7.0, "HISS": 6.3, "HSE06, relaxed": 7.0}, "range_in_decades": 1.1}}}]}, {"charge": "0", "start": {"vacant_O_site_in_the_perfect_film": {"its_metals_(and_how_many_O_each_has)": "Zn at 1.93 Å (5 O), Zn at 1.93 Å (5 O), Zn at 1.95 Å (4 O), In at 2.47 Å (5 O)", "Bader_charge_e": -1.29, "electron's_potential_energy_over_the_mean_at_O_eV": 0.15}, "trapped_electrons": {"of_the_highest_filled_level": "Zn with 3 O has 14% (and gains 0.51 e), Zn with 3 O has 13% (and gains 0.38 e), Zn with 4 O has 12% (and gains 0.30 e)", "closest_of_those_metals": "Zn–Zn at 2.43 Å, against 2.82 in the perfect film"}}, "search": "13 relaxations at neighbouring places, 12 NEBs and 15 saddles", "ionising": "It can give electrons to the conduction band. In r²SCAN the lowest such way found has its top 0.19 eV over the start. That is only an upper bound, and has no rate, since the band lies well over its true edge at this k-point.", "hops": "None with a converged saddle and its electrons trapped all the way was found within about 3.5 eV, which doesn't show that there is none."}], "note_on_the_runs": "A run of rough relaxations has up to four, with the time of all and the steps of the longest.", "run_times": ["rough r²SCAN relaxations of a search, in our DFT code, 7 runs (155 atoms): 78 to 793 s each on 4 vCPUs (AMD EPYC, Intel Xeon).", "rough r²SCAN bands, with their saddles and descents, in our DFT code, 27 runs (155 atoms): 85 to 4,547 s each on 8 vCPUs (AMD EPYC, Intel Xeon).", "rough r²SCAN bands, with their saddles and descents, in our DFT code, 4 runs (155 atoms): 311 to 758 s each on 4 vCPUs (AMD EPYC, Intel Xeon).", "a rough r²SCAN saddle and its descents, in our DFT code, 2 runs (155 atoms): 287 to 501 s each on 4 vCPUs (AMD EPYC 9755, Intel Xeon).", "r²SCAN saddle search and single point, in our DFT code, 4 runs (155 atoms): 255 to 632 s each on 8 vCPUs (AMD EPYC, AMD EPYC 9755, Intel Xeon).", "single points in HSE06, DD-PBE0, HISS, with the search for lower states, in our DFT code, 2 runs (155 atoms): 35 s each on one H100.", "HSE06 saddle search and single point, in our DFT code (155 atoms): 25 s on one H100.", "r²SCAN relaxation and single point, in our DFT code, 3 runs (155 atoms): 169 to 219 s each on 8 vCPUs (AMD EPYC, AMD EPYC 9755, Intel Xeon).", "HSE06 relaxation and single point, in our DFT code (155 atoms): 20 s on one H100.", "the whole cell's rough r²SCAN force constants, by finite differences, in our DFT code, 3 runs (155 atoms): 9,621 to 21,590 s each on 4 vCPUs (AMD EPYC, Intel Xeon).", "the whole cell's rough r²SCAN force constants, by finite differences, in our DFT code, 2 runs (155 atoms): 139 to 173 s each on one H100.", "single points in HSE06, DD-PBE0, HISS, with the search for lower states, in our DFT code, 4 runs (155 atoms): 706 to 1,698 s each on 16 vCPUs (AMD EPYC, Intel Xeon).", "HSE06 saddle search and single point, in our DFT code, 2 runs (155 atoms): 685 to 1,353 s each on 16 vCPUs (AMD EPYC, Intel Xeon).", "HSE06 relaxation and single point, in our DFT code, 2 runs (155 atoms): 365 to 378 s each on 16 vCPUs (AMD EPYC).", "single points in r²SCAN, HSE06, DD-PBE0, HISS, with the search for lower states, in our DFT code, 2 runs (155 atoms): 40 to 55 s each on one H100."]}